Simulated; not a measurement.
{"formula": "La2IrGa10", "space_group": "I4/mmm", "property": "Bader charges", "method": {"name": "r²SCAN, with Bader's analysis of the density", "program": "our DFT code", "known_error": "In our tests on over 100 crystals, our DFT code's and VASP's mean charges of an element differed by 0.01 e in the median, and by about 0.3 e at most, in perchlorates, where our DFT code's match a calculation with all the electrons."}, "notes": ["Sites are numbered by element in the order of the structure's list, and are given only where an element's atoms differ by 0.05 e or more.", "A Bader charge is not an oxidation state: in a salt it's usually smaller, and in an alloy it also counts how the atoms share the space.", "Our own script averages the atoms' charges, and gives any maximum of the density on a bond between two like atoms of a non-metal or metalloid to those atoms.", "Electrons between the atoms, as in an electride, count as an atom's unless the density has a maximum there.", "The values leave out spin–orbit coupling."], "values": {"mean_charges_e": {"La": 1.46, "Ir": -1.44, "Ga": -0.15}, "charges_of_unlike_sites_e": {"Ga1": -0.2, "Ga2": -0.43, "Ga3": -0.58, "Ga4": 0.23}, "mean_basin_volumes_Å3": {"La": 23.2, "Ir": 23.0, "Ga": 18.4}}, "structure": {"cell": {"a": 4.366, "c": 26.579}, "sites": [["La", "4e", 0, 0, 0.1423], ["Ir", "2a", 0, 0, 0], ["Ga", "4d", 0, 0.5, 0.25], ["Ga", "4e", 0, 0, 0.3026], ["Ga", "4e", 0, 0, 0.3943], ["Ga", "8g", 0, 0.5, 0.0496]], "relaxed_in": "r²SCAN", "starting_structure": "a guess, made by putting other elements into another crystal's structure, and relaxing or resizing it with learned potentials"}, "ground_state": {"method": "r²SCAN", "program": "our DFT code", "energy_above_hull_meV_per_atom": 0, "magnetic_order": "none"}, "run_times": {"this_property": ["Our DFT code, r²SCAN single point with Bader charges (13 atoms, 400 k-points): 40 s on 4 vCPUs (AMD EPYC)."]}}